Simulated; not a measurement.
{"property": "nucleation of a metal on a surface: a small cluster, flat against heaped", "metal": "Mg", "atoms": 3, "substrate": "monolayer h-BN", "series": ["Mg clusters on monolayer h-BN, by the number of atoms", "Clusters of 3 atoms on monolayer h-BN, by the metal", "Clusters of 3 Mg atoms, by the substrate"], "slab": "It's one free-standing layer. Its cell has 50 atoms.", "method": "Plane-wave PAW DFT, with a dipole correction, a 2×2 k-mesh and 0.03 eV of Gaussian smearing, from which the energies are extrapolated to none. r²SCAN+rVV10 (cutoff 510 eV) chose the structures. PBEsol (510 eV) and rev-vdW-DF2 (510 eV) relaxed those again wherever they give a value, with no wider search. Each of these has its own lattice constant. In the DFT code each final energy had a search for lower electronic states with collinear spins, which doesn't try every magnetic order. There is no spin–orbit, zero-point or thermal term, and no vibrations were calculated. The free atom is in each method's lowest state, which needn't be the real atom's.", "search": "The learned potentials PET-MAD-S v1.6.0 and PET-OMat-S v1.0.0 (with D3) and a third one relaxed 390 random, grown and altered starts, and any that split or came within 4.3 Å of its periodic image was dropped. r²SCAN+rVV10 at 450 eV on a 1×1 k-mesh shifted off Γ began to relax 16 of their low structures, and went on with 8, of which 4 had the full settings. A potential also chose some of the relaxations' steps, but every structure here ends on DFT's own forces (at most 0.06 eV/Å, or 0.08 in the other relaxed methods).", "definitions": "A cluster is heaped if an atom sits on top of others, or stands over 1.2 Å above one and clearly further from the slab, so an upright one counts. Any other is called flat, and can be tilted, puckered or even three-dimensional. Either may be a saddle. One under which a bond of the slab has parted counts apart, as reacted. Reactions, alloying and defects weren't searched for. But for their difference, the energies are of the lower of flat and heaped, and a positive binding is a gain.", "known_errors": "This method missed our own marks against measurements. In r²SCAN+rVV10, dimers' binding on metals had a median error of 47% (0.09 eV; always guessing the measured median gives 34%), too strong in 6 of 14, with the right sign in 10 of 11 changes over 0.1 eV. Lone atoms' binding, nearly all on metals, had a median error of 26% (0.53 eV; always guessing the measured median gives 15%), too strong in 21 of 26, with the right sign in 48 of 62 changes over 0.1 eV. Whether the flat cluster of six is the lower gave the observed wetting in 50 of 59 pairs, and wrongly said 'wets' in 9 and 'does not wet' in 0, while guessing that metals alone are wetted gets 50. No nitride, silica or passivated face was among these. A search of twice the effort from another seed, on 25 random pairs of this sort, ended over 0.1 eV lower for 8 of 129 structures and as much higher for 1 (by at most 1.2 eV, or 11% of that one's binding against free atoms). It found 6 forms that the first hadn't, and missed 3. With a denser mesh (and a metal one layer thicker) or a wider sheet, the binding per atom of 12 clusters of four against free atoms moved by at most 0.09 eV (2%). Heaped less flat moved by at most 0.11 eV (10% of its mean size), but for one case whose new search missed the lowest heap, by 2.0 eV.", "energies_eV": {"heaped less flat, for the whole cluster (positive if flat is lower)": {"r²SCAN+rVV10": 0.16, "PBEsol": 0.08, "rev-vdW-DF2": 0.15}, "binding per atom, against lone adatoms": {"r²SCAN+rVV10": 0.21, "PBEsol": 0.23, "rev-vdW-DF2": 0.11}, "binding of the last atom, against a lone adatom": {"r²SCAN+rVV10": 0.49, "PBEsol": 0.52, "rev-vdW-DF2": 0.26}, "energy per atom over the bulk metal": {"r²SCAN+rVV10": 1.47, "PBEsol": 1.42, "rev-vdW-DF2": 1.12}, "binding per atom, against free atoms": {"r²SCAN+rVV10": 0.35, "PBEsol": 0.3, "rev-vdW-DF2": 0.26}}, "agreement_on_the_sign": {"heaped less flat, for the whole cluster (positive if flat is lower)": "all 3 methods agree", "binding per atom, against lone adatoms": "all 3 methods agree"}, "structures_in_r²SCAN+rVV10": {"surface_cell_ang": [[12.5, 0.0], [6.25, 10.82]], "flat": {"shape": "planar", "raised_atoms": 0, "distances_between_neighbours_ang": [3.2, 3.2, 3.2], "each_atom's_nearest_in_the_slab_ang": ["N 3.64", "N 3.64", "N 3.64"], "heights_over_the_clean_slab's_highest_atom_but_H_ang": [3.55, 3.55, 3.55], "largest_move_of_a_slab_atom_but_H_ang": 0.03, "bader_charge_e": 0.14, "atoms'_Hirshfeld_moments_muB": [0.0, 0.0, 0.0], "moment_of_the_cell_muB": 0.0, "highest_filled_and_lowest_empty_level_on_the_mesh_from_the_vacuum_eV": [-4.3, -2.28], "binding_within_the_cluster_lifted_off_and_frozen_eV": 0.62, "binding_of_that_frozen_cluster_to_the_slab_eV": 0.43, "distance_to_its_periodic_image_ang": 9.8, "atoms_from_its_middle_ang": ["Mg 0.91 -1.61 0.00", "Mg -1.85 0.01 0.00", "Mg 0.94 1.59 0.00"], "nearest_slab_atoms_ang": ["N 1.25 2.16 -3.58", "N -2.50 0.00 -3.58", "N 1.25 -2.17 -3.58", "B 1.25 -0.72 -3.59", "B -1.25 -0.73 -3.59", "B 0.00 1.44 -3.59", "B -2.50 1.44 -3.57", "B 2.50 1.44 -3.57", "B 0.00 -2.89 -3.57", "N 0.00 0.00 -3.59", "B 1.25 3.61 -3.56", "B -3.75 -0.73 -3.56", "B 2.50 -2.89 -3.56"]}, "heaped": {"shape": "planar", "raised_atoms": 1, "distances_between_neighbours_ang": [3.24, 3.25, 3.25], "each_atom's_nearest_in_the_slab_ang": ["N 6.58", "N 3.87", "B 3.89"], "heights_over_the_clean_slab's_highest_atom_but_H_ang": [6.51, 3.74, 3.65], "largest_move_of_a_slab_atom_but_H_ang": 0.05, "bader_charge_e": 0.1, "atoms'_Hirshfeld_moments_muB": [0.0, 0.0, 0.0], "moment_of_the_cell_muB": 0.0, "highest_filled_and_lowest_empty_level_on_the_mesh_from_the_vacuum_eV": [-4.34, -2.46], "binding_within_the_cluster_lifted_off_and_frozen_eV": 0.62, "binding_of_that_frozen_cluster_to_the_slab_eV": 0.28, "distance_to_its_periodic_image_ang": 9.3, "atoms_from_its_middle_ang": ["Mg -0.06 -0.10 1.87", "Mg 1.65 -0.02 -0.89", "Mg -1.59 0.12 -0.98"], "nearest_slab_atoms_ang": ["N 2.34 -0.63 -4.65", "B -2.66 0.81 -4.65", "N -2.66 -0.63 -4.66", "B 2.34 0.81 -4.65", "N -1.41 1.53 -4.66", "B -1.41 -1.35 -4.66", "B -0.16 0.81 -4.67", "N -0.16 -0.63 -4.68", "B 1.09 -1.35 -4.66", "N 1.09 1.53 -4.66"]}}, "lone_adatom": {"binding_against_the_free_atom_eV": {"r²SCAN+rVV10": 0.14, "PBEsol": 0.06, "rev-vdW-DF2": 0.15}, "in_r²SCAN+rVV10": {"each_atom's_nearest_in_the_slab_ang": ["N 3.69"], "heights_over_the_clean_slab's_highest_atom_but_H_ang": [3.58], "largest_move_of_a_slab_atom_but_H_ang": 0.05, "bader_charge_e": 0.06, "atoms'_Hirshfeld_moments_muB": [0.0], "moment_of_the_cell_muB": 0.0, "highest_filled_and_lowest_empty_level_on_the_mesh_from_the_vacuum_eV": [-4.77, -1.39]}}, "free_atom's_unpaired_electrons": {"r²SCAN+rVV10": 0.0, "PBEsol": 0.0, "rev-vdW-DF2": 0.0, "HSE06+D3(BJ)": 0.0}, "bulk_metal_cohesive_energy_eV": {"r²SCAN+rVV10": 1.82, "PBEsol": 1.72, "rev-vdW-DF2": 1.37}, "clean_slab_in_r²SCAN+rVV10": {"band_edges_from_the_vacuum_on_a_3x3_mesh_through_Gamma_eV": [-6.04, -0.84]}, "other_runs": "Those of the lone adatom, the clean slab and the other references are in this pair's record of two atoms, and each smaller cluster's in its own.", "run_times": ["relaxations with a learned potential, and not DFT, 4 runs (53 atoms): 1 to 8 s each on one shared H100.", "search for a cluster's structures on the learned potential PET-MAD-S v1.6.0 (53 atoms): 215 s on 8 vCPUs (AMD EPYC).", "search for a cluster's structures on the learned potential PET-OMat-S v1.0.0 (53 atoms): 195 s on 8 vCPUs (Intel Xeon).", "r²SCAN+rVV10 points of a first look at a cluster, in the DFT code, 8 runs (53 atoms): 22 to 99 s each on 8 vCPUs (AMD EPYC, AMD EPYC 9755, Intel Xeon).", "r²SCAN+rVV10 points of a first look at a cluster (first steps chosen on PET-MAD-S v1.6.0, corrected to them), in the DFT code, 3 runs (53 atoms): 45 to 129 s each on 8 vCPUs (AMD EPYC, AMD EPYC 9755, Intel Xeon).", "r²SCAN+rVV10 points of a first look at a cluster (first steps chosen on PET-OMat-S v1.0.0, corrected to them), in the DFT code, 5 runs (53 atoms): 50 to 107 s each on 8 vCPUs (AMD EPYC, AMD EPYC 9755, Intel Xeon).", "r²SCAN+rVV10 points that relax a cluster (first steps chosen on PET-OMat-S v1.0.0, corrected to them), in the DFT code, 2 runs (53 atoms): 65 to 71 s each on 8 vCPUs (Intel Xeon).", "r²SCAN+rVV10 points that relax a cluster, in the DFT code, 5 runs (53 atoms): 27 to 119 s each on 8 vCPUs (AMD EPYC, Intel Xeon).", "r²SCAN+rVV10 points that relax a cluster, with the search for lower states, in the DFT code, 3 runs (53 atoms): 98 to 126 s each on 16 vCPUs (AMD EPYC, Intel Xeon).", "r²SCAN+rVV10 points that relax a cluster, with the search for lower states (first steps chosen on PET-OMat-S v1.0.0, corrected to them), in the DFT code (53 atoms): 206 s on 16 vCPUs (Intel Xeon).", "PBEsol points that relax a cluster, with the search for lower states, in the DFT code, 2 runs (53 atoms): 36 to 51 s each on 16 vCPUs (AMD EPYC, Intel Xeon).", "rev-vdW-DF2 points that relax a cluster, with the search for lower states, in the DFT code, 2 runs (53 atoms): 48 to 86 s each on 16 vCPUs (AMD EPYC).", "r²SCAN+rVV10 single points of a cluster lifted off its slab, with the search for lower states, in the DFT code, 2 runs (3 atoms): 56 to 71 s each on 8 vCPUs (AMD EPYC, AMD EPYC 9755)."]}